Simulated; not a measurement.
{"series": "On fluorinated α-Al₂O₃(0001), with 10.2 F per nm², one Al atom takes 2 of a neutral base", "what_changes": "the ligand", "about": "These values are gathered from the members' own records, and the series may have further members that aren't given here. A pair of members is compared in the methods that have both. The methods disagree on it if two put it in opposite orders, each by more than any stated margin, and it's otherwise too close to tell if one is within that margin. Signs are counted likewise. A percentage is null where the mean size is within the margin. Agreement between methods doesn't show that they're right.", "quantities": [{"quantity": "the energy to take up the last ligand, in eV", "methods_and_checks": ["A model of a step in thermal atomic layer etching. Materials and reagents are varied systematically, so this pair needn't be a known or workable etch. Each value is the energy of its equation's right side less the left, so a large positive one is a very unfavourable step. What isn't in square brackets is a gas. Each gas is the one written molecule, though some would condense or form dimers, as those of Al and Ga do strongly. Plane-wave PAW DFT, with no zero-point terms. Learned potentials proposed the structures, r²SCAN+rVV10 converged them, and any other method is a single point on those. RPBE has no dispersion term, so can put a state that dispersion binds, as it does a large adsorbed molecule, far too high. This sort of step hasn't been checked against measurements on surfaces. With two or more ligands on the atom, one search alone can miss a far lower form. "], "members": [{"member": "CH₃CN", "note": "[Al with 1 CH₃CN] + CH₃CN → [Al with 2 CH₃CN]. It starts from a rebuilt surface, 0.97 eV below the prepared one in r²SCAN+rVV10, in which the Al atom has moved 5.5 Å and has 3 F and 3 O as neighbours. With 1 CH₃CN, 1 of the surface's own F has gone to a new site, and that state's energy includes this, on which the methods can differ much. With 2 CH₃CN, 2 of the surface's own F have gone to new sites, and that state's energy includes this, on which the methods can differ much. By a learned potential, the surface with 2 CH₃CN on its Al atom is metastable by about 0.5 eV. Its own record lists a doubt.", "r²SCAN+rVV10": -1.0, "HSE06-D3(BJ)": -0.97, "rev-vdW-DF2": -0.88, "RPBE": -0.19, "ωB97M-V": -0.96}, {"member": "CO", "note": "[Al with 1 CO] + CO → [Al with 2 CO]. It starts from a rebuilt surface, 0.97 eV below the prepared one in r²SCAN+rVV10, in which the Al atom has moved 5.5 Å and has 3 F and 3 O as neighbours. With 1 CO, 1 of the surface's own F has gone to a new site, and that state's energy includes this, on which the methods can differ much. With 2 CO, 1 of the surface's own F has gone to a new site, and that state's energy includes this, on which the methods can differ much. By a learned potential, the surface with 2 CO on its Al atom is metastable by about 0.2 eV. Its own record lists a doubt.", "r²SCAN+rVV10": -0.03, "HSE06-D3(BJ)": 0.02, "rev-vdW-DF2": 0.01, "RPBE": 0.39, "ωB97M-V": 0.09}, {"member": "NH₃", "note": "[Al with 1 NH₃] + NH₃ → [Al with 2 NH₃]. It starts from a rebuilt surface, 0.97 eV below the prepared one in r²SCAN+rVV10, in which the Al atom has moved 5.5 Å and has 3 F and 3 O as neighbours. With 1 NH₃, 1 of the surface's own F has gone to a new site, and that state's energy includes this, on which the methods can differ much. With 2 NH₃, 2 of the surface's own F have gone to new sites, and that state's energy includes this, on which the methods can differ much. By a learned potential, the surface with 2 NH₃ on its Al atom is metastable by about 0.7 eV. Its own record lists a doubt.", "r²SCAN+rVV10": -1.04, "HSE06-D3(BJ)": -1.02, "rev-vdW-DF2": -0.96, "RPBE": -0.45, "ωB97M-V": -1.0}, {"member": "NMe₃", "note": "[Al with 1 NMe₃] + NMe₃ → [Al with 2 NMe₃]. It starts from a rebuilt surface, 0.97 eV below the prepared one in r²SCAN+rVV10, in which the Al atom has moved 5.5 Å and has 3 F and 3 O as neighbours. With 1 NMe₃, 1 of the surface's own F has gone to a new site, and that state's energy includes this, on which the methods can differ much. With 2 NMe₃, the Al atom has moved 3.7 Å from its place in the rebuilt surface, and is already partly removed. NMe₃ is trimethylamine. By a learned potential, the surface with 2 NMe₃ on its Al atom is metastable by about 2.1 eV. Its own record lists a doubt.", "r²SCAN+rVV10": -0.33, "HSE06-D3(BJ)": -0.33, "rev-vdW-DF2": -0.32, "RPBE": 0.16, "ωB97M-V": -0.4}, {"member": "N₂H₄", "note": "[Al with 1 N₂H₄] + N₂H₄ → [Al with 2 N₂H₄]. It starts from a rebuilt surface, 0.97 eV below the prepared one in r²SCAN+rVV10, in which the Al atom has moved 5.5 Å and has 3 F and 3 O as neighbours. With 1 N₂H₄, 1 of the surface's own F has gone to a new site, and that state's energy includes this, on which the methods can differ much. With 2 N₂H₄, 1 of the surface's own F has gone to a new site, and that state's energy includes this, on which the methods can differ much. By a learned potential, the surface with 2 N₂H₄ on its Al atom is metastable by about 0.3 eV. Its own record lists a doubt.", "r²SCAN+rVV10": -1.59, "HSE06-D3(BJ)": -1.48, "rev-vdW-DF2": -1.45, "RPBE": -0.66, "ωB97M-V": -1.55}, {"member": "PEt₃", "note": "One of its states wasn't found as a sound minimum, though it may have one."}, {"member": "PMe₃", "note": "[Al with 1 PMe₃] + PMe₃ → [Al with 2 PMe₃]. It starts from a rebuilt surface, 0.97 eV below the prepared one in r²SCAN+rVV10, in which the Al atom has moved 5.5 Å and has 3 F and 3 O as neighbours. With 1 PMe₃, 1 of the surface's own F has gone to a new site, and that state's energy includes this, on which the methods can differ much. PMe₃ is trimethylphosphine. By a learned potential, the surface with 2 PMe₃ on its Al atom is metastable by about 1.2 eV. Its own record lists a doubt.", "r²SCAN+rVV10": -0.14, "HSE06-D3(BJ)": -0.27, "rev-vdW-DF2": -0.05, "RPBE": 0.75, "ωB97M-V": -0.1}, {"member": "THF", "note": "[Al with 1 THF] + THF → [Al with 2 THF]. It starts from a rebuilt surface, 0.97 eV below the prepared one in r²SCAN+rVV10, in which the Al atom has moved 5.5 Å and has 3 F and 3 O as neighbours. With 1 THF, 1 of the surface's own F has gone to a new site, and that state's energy includes this, on which the methods can differ much. With 2 THF, 2 of the surface's own F have gone to new sites, and that state's energy includes this, on which the methods can differ much. THF is tetrahydrofuran. By a learned potential, the surface with 2 THF on its Al atom is metastable by about 1.2 eV. Its own record lists a doubt.", "r²SCAN+rVV10": -0.51, "HSE06-D3(BJ)": -0.37, "rev-vdW-DF2": -0.33, "RPBE": 0.88, "ωB97M-V": -0.57}, {"member": "py", "note": "[Al with 1 py] + pyridine → [Al with 2 py]. It starts from a rebuilt surface, 0.97 eV below the prepared one in r²SCAN+rVV10, in which the Al atom has moved 5.5 Å and has 3 F and 3 O as neighbours. With 1 py, 1 of the surface's own F has gone to a new site, and that state's energy includes this, on which the methods can differ much. py is pyridine. By a learned potential, the surface with 2 py on its Al atom is metastable by about 0.7 eV. Its own record lists a doubt.", "r²SCAN+rVV10": -0.84, "HSE06-D3(BJ)": -0.86, "rev-vdW-DF2": -0.7, "RPBE": 0.43, "ωB97M-V": -0.89}], "agreement": {"margin": 0.03, "all methods but RPBE": {"on_each_member's_sign": {"agree": 7, "disagree": 0, "too_close_to_tell": 1}, "on_each_pair's_order": {"agree": 27, "disagree": 0, "too_close_to_tell": 1}}, "all methods": {"on_each_member's_sign": {"agree": 3, "disagree": 4, "too_close_to_tell": 1}, "on_each_pair's_order": {"agree": 22, "disagree": 6}}, "HSE06-D3(BJ) against r²SCAN+rVV10": {"on_each_member's_sign": {"agree": 7, "disagree": 0, "too_close_to_tell": 1}, "on_each_pair's_order": {"agree": 28, "disagree": 0}, "mean_difference": 0.025, "mean_absolute_difference_as_percent_of_the_mean_size": 9.1, "mean_absolute_difference_in_changes_between_members_as_percent_of_their_mean_size": 15.2}, "rev-vdW-DF2 against r²SCAN+rVV10": {"on_each_member's_sign": {"agree": 7, "disagree": 0, "too_close_to_tell": 1}, "on_each_pair's_order": {"agree": 27, "disagree": 0, "too_close_to_tell": 1}, "mean_difference": 0.1, "mean_absolute_difference_as_percent_of_the_mean_size": 14.6, "mean_absolute_difference_in_changes_between_members_as_percent_of_their_mean_size": 10.7}, "ωB97M-V against r²SCAN+rVV10": {"on_each_member's_sign": {"agree": 7, "disagree": 0, "too_close_to_tell": 1}, "on_each_pair's_order": {"agree": 28, "disagree": 0}, "mean_difference": 0.0125, "mean_absolute_difference_as_percent_of_the_mean_size": 8.4, "mean_absolute_difference_in_changes_between_members_as_percent_of_their_mean_size": 11.8}, "RPBE against r²SCAN+rVV10": {"on_each_member's_sign": {"agree": 3, "disagree": 4, "too_close_to_tell": 1}, "on_each_pair's_order": {"agree": 22, "disagree": 6}, "mean_difference": 0.849, "mean_absolute_difference_as_percent_of_the_mean_size": 123.9, "mean_absolute_difference_in_changes_between_members_as_percent_of_their_mean_size": 66.4}}}, {"quantity": "the energy for the atom to leave with its ligands, in eV", "methods_and_checks": ["A model of a step in thermal atomic layer etching. Materials and reagents are varied systematically, so this pair needn't be a known or workable etch. Each value is the energy of its equation's right side less the left, so a large positive one is a very unfavourable step. What isn't in square brackets is a gas. Each gas is the one written molecule, though some would condense or form dimers, as those of Al and Ga do strongly. Plane-wave PAW DFT, with no zero-point terms. Learned potentials proposed the structures, r²SCAN+rVV10 converged them, and any other method is a single point on those. RPBE has no dispersion term, so can put a state that dispersion binds, as it does a large adsorbed molecule, far too high. This sort of step hasn't been checked against measurements on surfaces. With two or more ligands on the atom, one search alone can miss a far lower form. "], "members": [{"member": "CH₃CN", "note": "[Al with 2 CH₃CN] → [vacancy] + AlF₃(CH₃CN)₂. It starts from a rebuilt surface, 0.97 eV below the prepared one in r²SCAN+rVV10, in which the Al atom has moved 5.5 Å and has 3 F and 3 O as neighbours. With 2 CH₃CN, 2 of the surface's own F have gone to new sites, and that state's energy includes this, on which the methods can differ much. By a learned potential, the surface with 2 CH₃CN on its Al atom is metastable by about 0.5 eV. Its own record lists a doubt.", "r²SCAN+rVV10": 5.36, "HSE06-D3(BJ)": 5.3, "rev-vdW-DF2": 4.79, "RPBE": 2.99, "ωB97M-V": 5.23}, {"member": "CO", "note": "[Al with 2 CO] → [vacancy] + AlF₃(CO)₂. It starts from a rebuilt surface, 0.97 eV below the prepared one in r²SCAN+rVV10, in which the Al atom has moved 5.5 Å and has 3 F and 3 O as neighbours. With 2 CO, 1 of the surface's own F has gone to a new site, and that state's energy includes this, on which the methods can differ much. By a learned potential, the surface with 2 CO on its Al atom is metastable by about 0.2 eV. Its own record lists a doubt.", "r²SCAN+rVV10": 3.95, "HSE06-D3(BJ)": 3.83, "rev-vdW-DF2": 3.48, "RPBE": 2.15, "ωB97M-V": 3.73}, {"member": "NH₃", "note": "[Al with 2 NH₃] → [vacancy] + AlF₃(NH₃)₂. It starts from a rebuilt surface, 0.97 eV below the prepared one in r²SCAN+rVV10, in which the Al atom has moved 5.5 Å and has 3 F and 3 O as neighbours. With 2 NH₃, 2 of the surface's own F have gone to new sites, and that state's energy includes this, on which the methods can differ much. By a learned potential, the surface with 2 NH₃ on its Al atom is metastable by about 0.7 eV. Its own record lists a doubt.", "r²SCAN+rVV10": 4.67, "HSE06-D3(BJ)": 4.63, "rev-vdW-DF2": 4.19, "RPBE": 2.79, "ωB97M-V": 4.54}, {"member": "NMe₃", "note": "[Al with 2 NMe₃] → [vacancy] + AlF₃(NMe₃)₂. It starts from a rebuilt surface, 0.97 eV below the prepared one in r²SCAN+rVV10, in which the Al atom has moved 5.5 Å and has 3 F and 3 O as neighbours. With 2 NMe₃, the Al atom has moved 3.7 Å from its place in the rebuilt surface, and is already partly removed. By a learned potential, the surface with 2 NMe₃ on its Al atom is metastable by about 2.1 eV. Its own record lists a doubt.", "r²SCAN+rVV10": 3.2, "HSE06-D3(BJ)": 3.28, "rev-vdW-DF2": 2.86, "RPBE": 1.45, "ωB97M-V": 3.23}, {"member": "N₂H₄", "note": "[Al with 2 N₂H₄] → [vacancy] + AlF₃(N₂H₄)₂. It starts from a rebuilt surface, 0.97 eV below the prepared one in r²SCAN+rVV10, in which the Al atom has moved 5.5 Å and has 3 F and 3 O as neighbours. With 2 N₂H₄, 1 of the surface's own F has gone to a new site, and that state's energy includes this, on which the methods can differ much. By a learned potential, the surface with 2 N₂H₄ on its Al atom is metastable by about 0.3 eV. Its own record lists a doubt.", "r²SCAN+rVV10": 5.53, "HSE06-D3(BJ)": 5.43, "rev-vdW-DF2": 4.97, "RPBE": 3.05, "ωB97M-V": 5.43}, {"member": "PEt₃", "note": "One of its states wasn't found as a sound minimum, though it may have one."}, {"member": "PMe₃", "note": "[Al with 2 PMe₃] → [vacancy] + AlF₃(PMe₃)₂. It starts from a rebuilt surface, 0.97 eV below the prepared one in r²SCAN+rVV10, in which the Al atom has moved 5.5 Å and has 3 F and 3 O as neighbours. By a learned potential, the surface with 2 PMe₃ on its Al atom is metastable by about 1.2 eV. Its own record lists a doubt.", "r²SCAN+rVV10": 4.19, "HSE06-D3(BJ)": 4.29, "rev-vdW-DF2": 3.62, "RPBE": 1.48, "ωB97M-V": 4.12}, {"member": "THF", "note": "[Al with 2 THF] → [vacancy] + AlF₃(THF)₂. It starts from a rebuilt surface, 0.97 eV below the prepared one in r²SCAN+rVV10, in which the Al atom has moved 5.5 Å and has 3 F and 3 O as neighbours. With 2 THF, 2 of the surface's own F have gone to new sites, and that state's energy includes this, on which the methods can differ much. By a learned potential, the surface with 2 THF on its Al atom is metastable by about 1.2 eV. Its own record lists a doubt.", "r²SCAN+rVV10": 4.46, "HSE06-D3(BJ)": 4.37, "rev-vdW-DF2": 3.88, "RPBE": 1.71, "ωB97M-V": 4.45}, {"member": "py", "note": "[Al with 2 py] → [vacancy] + AlF₃(py)₂. It starts from a rebuilt surface, 0.97 eV below the prepared one in r²SCAN+rVV10, in which the Al atom has moved 5.5 Å and has 3 F and 3 O as neighbours. By a learned potential, the surface with 2 py on its Al atom is metastable by about 0.7 eV. Its own record lists a doubt.", "r²SCAN+rVV10": 4.59, "HSE06-D3(BJ)": 4.65, "rev-vdW-DF2": 4.05, "RPBE": 1.85, "ωB97M-V": 4.59}], "agreement": {"margin": 0.03, "all methods but RPBE": {"on_each_member's_sign": {"agree": 8, "disagree": 0}, "on_each_pair's_order": {"agree": 27, "disagree": 1}}, "all methods": {"on_each_member's_sign": {"agree": 8, "disagree": 0}, "on_each_pair's_order": {"agree": 23, "disagree": 4, "too_close_to_tell": 1}}, "HSE06-D3(BJ) against r²SCAN+rVV10": {"on_each_member's_sign": {"agree": 8, "disagree": 0}, "on_each_pair's_order": {"agree": 27, "disagree": 0, "too_close_to_tell": 1}, "mean_difference": -0.0213, "mean_absolute_difference_as_percent_of_the_mean_size": 1.8, "mean_absolute_difference_in_changes_between_members_as_percent_of_their_mean_size": 11.7}, "rev-vdW-DF2 against r²SCAN+rVV10": {"on_each_member's_sign": {"agree": 8, "disagree": 0}, "on_each_pair's_order": {"agree": 28, "disagree": 0}, "mean_difference": -0.514, "mean_absolute_difference_as_percent_of_the_mean_size": 11.4, "mean_absolute_difference_in_changes_between_members_as_percent_of_their_mean_size": 9.9}, "ωB97M-V against r²SCAN+rVV10": {"on_each_member's_sign": {"agree": 8, "disagree": 0}, "on_each_pair's_order": {"agree": 27, "disagree": 1}, "mean_difference": -0.0788, "mean_absolute_difference_as_percent_of_the_mean_size": 1.9, "mean_absolute_difference_in_changes_between_members_as_percent_of_their_mean_size": 11.2}, "RPBE against r²SCAN+rVV10": {"on_each_member's_sign": {"agree": 8, "disagree": 0}, "on_each_pair's_order": {"agree": 24, "disagree": 3, "too_close_to_tell": 1}, "mean_difference": -2.31, "mean_absolute_difference_as_percent_of_the_mean_size": 51.4, "mean_absolute_difference_in_changes_between_members_as_percent_of_their_mean_size": 57.4}}}, {"quantity": "the energy of the whole removal from this site, in eV", "methods_and_checks": ["A model of a step in thermal atomic layer etching. Materials and reagents are varied systematically, so this pair needn't be a known or workable etch. Each value is the energy of its equation's right side less the left, so a large positive one is a very unfavourable step. What isn't in square brackets is a gas. Each gas is the one written molecule, though some would condense or form dimers, as those of Al and Ga do strongly. Plane-wave PAW DFT, with no zero-point terms. Learned potentials proposed the structures, r²SCAN+rVV10 converged them, and any other method is a single point on those. RPBE has no dispersion term, so can put a state that dispersion binds, as it does a large adsorbed molecule, far too high. This sort of step hasn't been checked against measurements on surfaces. With two or more ligands on the atom, one search alone can miss a far lower form. "], "members": [{"member": "CH₃CN", "note": "[surface] + 2 CH₃CN → [vacancy] + AlF₃(CH₃CN)₂. It starts from a rebuilt surface, 0.97 eV below the prepared one in r²SCAN+rVV10, in which the Al atom has moved 5.5 Å and has 3 F and 3 O as neighbours. Its own record lists a doubt.", "r²SCAN+rVV10": 2.49, "HSE06-D3(BJ)": 2.45, "rev-vdW-DF2": 2.16, "RPBE": 1.54, "ωB97M-V": 2.48}, {"member": "CO", "note": "[surface] + 2 CO → [vacancy] + AlF₃(CO)₂. It starts from a rebuilt surface, 0.97 eV below the prepared one in r²SCAN+rVV10, in which the Al atom has moved 5.5 Å and has 3 F and 3 O as neighbours. Its own record lists a doubt.", "r²SCAN+rVV10": 3.29, "HSE06-D3(BJ)": 3.22, "rev-vdW-DF2": 2.9, "RPBE": 2.15, "ωB97M-V": 3.33}, {"member": "NH₃", "note": "[surface] + 2 NH₃ → [vacancy] + AlF₃(NH₃)₂. It starts from a rebuilt surface, 0.97 eV below the prepared one in r²SCAN+rVV10, in which the Al atom has moved 5.5 Å and has 3 F and 3 O as neighbours. Its own record lists a doubt.", "r²SCAN+rVV10": 1.61, "HSE06-D3(BJ)": 1.57, "rev-vdW-DF2": 1.34, "RPBE": 0.75, "ωB97M-V": 1.59}, {"member": "NMe₃", "note": "[surface] + 2 NMe₃ → [vacancy] + AlF₃(NMe₃)₂. It starts from a rebuilt surface, 0.97 eV below the prepared one in r²SCAN+rVV10, in which the Al atom has moved 5.5 Å and has 3 F and 3 O as neighbours. Its own record lists a doubt.", "r²SCAN+rVV10": 1.24, "HSE06-D3(BJ)": 1.35, "rev-vdW-DF2": 1.08, "RPBE": 0.98, "ωB97M-V": 1.19}, {"member": "N₂H₄", "note": "[surface] + 2 N₂H₄ → [vacancy] + AlF₃(N₂H₄)₂. It starts from a rebuilt surface, 0.97 eV below the prepared one in r²SCAN+rVV10, in which the Al atom has moved 5.5 Å and has 3 F and 3 O as neighbours. Its own record lists a doubt.", "r²SCAN+rVV10": 1.42, "HSE06-D3(BJ)": 1.47, "rev-vdW-DF2": 1.2, "RPBE": 0.75, "ωB97M-V": 1.45}, {"member": "PEt₃", "note": "[surface] + 2 PEt₃ → [vacancy] + AlF₃(PEt₃)₂. It starts from a rebuilt surface, 0.97 eV below the prepared one in r²SCAN+rVV10, in which the Al atom has moved 5.5 Å and has 3 F and 3 O as neighbours. Its own record lists a doubt.", "r²SCAN+rVV10": 1.98, "HSE06-D3(BJ)": 1.86, "rev-vdW-DF2": 1.71, "RPBE": 1.32, "ωB97M-V": 2.03}, {"member": "PMe₃", "note": "[surface] + 2 PMe₃ → [vacancy] + AlF₃(PMe₃)₂. It starts from a rebuilt surface, 0.97 eV below the prepared one in r²SCAN+rVV10, in which the Al atom has moved 5.5 Å and has 3 F and 3 O as neighbours. Its own record lists a doubt.", "r²SCAN+rVV10": 2.12, "HSE06-D3(BJ)": 1.99, "rev-vdW-DF2": 1.82, "RPBE": 1.26, "ωB97M-V": 2.18}, {"member": "THF", "note": "[surface] + 2 THF → [vacancy] + AlF₃(THF)₂. It starts from a rebuilt surface, 0.97 eV below the prepared one in r²SCAN+rVV10, in which the Al atom has moved 5.5 Å and has 3 F and 3 O as neighbours. Its own record lists a doubt.", "r²SCAN+rVV10": 1.82, "HSE06-D3(BJ)": 1.93, "rev-vdW-DF2": 1.63, "RPBE": 1.45, "ωB97M-V": 1.76}, {"member": "py", "note": "[surface] + 2 pyridine → [vacancy] + AlF₃(py)₂. It starts from a rebuilt surface, 0.97 eV below the prepared one in r²SCAN+rVV10, in which the Al atom has moved 5.5 Å and has 3 F and 3 O as neighbours. Its own record lists a doubt.", "r²SCAN+rVV10": 1.55, "HSE06-D3(BJ)": 1.55, "rev-vdW-DF2": 1.29, "RPBE": 0.93, "ωB97M-V": 1.53}], "agreement": {"margin": 0.03, "all methods but RPBE": {"on_each_member's_sign": {"agree": 9, "disagree": 0}, "on_each_pair's_order": {"agree": 34, "disagree": 1, "too_close_to_tell": 1}}, "all methods": {"on_each_member's_sign": {"agree": 9, "disagree": 0}, "on_each_pair's_order": {"agree": 28, "disagree": 7, "too_close_to_tell": 1}}, "HSE06-D3(BJ) against r²SCAN+rVV10": {"on_each_member's_sign": {"agree": 9, "disagree": 0}, "on_each_pair's_order": {"agree": 34, "disagree": 1, "too_close_to_tell": 1}, "mean_difference": -0.0144, "mean_absolute_difference_as_percent_of_the_mean_size": 3.8, "mean_absolute_difference_in_changes_between_members_as_percent_of_their_mean_size": 14.9}, "rev-vdW-DF2 against r²SCAN+rVV10": {"on_each_member's_sign": {"agree": 9, "disagree": 0}, "on_each_pair's_order": {"agree": 36, "disagree": 0}, "mean_difference": -0.266, "mean_absolute_difference_as_percent_of_the_mean_size": 13.6, "mean_absolute_difference_in_changes_between_members_as_percent_of_their_mean_size": 11.7}, "ωB97M-V against r²SCAN+rVV10": {"on_each_member's_sign": {"agree": 9, "disagree": 0}, "on_each_pair's_order": {"agree": 36, "disagree": 0}, "mean_difference": 0.00222, "mean_absolute_difference_as_percent_of_the_mean_size": 1.9, "mean_absolute_difference_in_changes_between_members_as_percent_of_their_mean_size": 7.4}, "RPBE against r²SCAN+rVV10": {"on_each_member's_sign": {"agree": 9, "disagree": 0}, "on_each_pair's_order": {"agree": 28, "disagree": 7, "too_close_to_tell": 1}, "mean_difference": -0.71, "mean_absolute_difference_as_percent_of_the_mean_size": 36.5, "mean_absolute_difference_in_changes_between_members_as_percent_of_their_mean_size": 46.0}}}]}